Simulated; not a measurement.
{"material": "P6₃/mmc ScAl₃C₃(0001) on Cm ScAl₃N₄(010) [wurtzite (11-20)]", "family": "junctions of semiconductors and insulators", "design": {"substrate": "ScAl3N4", "film": "ScAl3C3", "fit": 1}, "method": "One abrupt interface between two stoichiometric slabs in vacuum, at 0 K, with the film strained to the substrate. Indices are on the axes of each space group's standard setting. Each crystal was relaxed beforehand in r²SCAN+rVV10 in VASP. The learned potential PET-MAD ranked its faces and endings, and with D3 chose the arrangement, and but for magnetic metals and some other magnets set the film's thinning and inner displacements and each slab's far face, which DFT holds as they are. r²SCAN+rVV10 in our DFT code (PAW, 480 eV, dipole correction) relaxed up to 6 Å on each side of the interface, and the same atoms of each slab alone, for up to three pairs of endings. The values are those of the pair with the highest work of separation less the cost of its two cuts, which is the potential's less what the bare slabs gain in DFT. That pair's bare film is then compared, by its shape, with a table, made once beforehand, of the substrates that this library's calculations relaxed for the same cut of its face. Here the most like of them lies clearly above the lowest in a cell that tiles this one, of those with no more paired anions. So the film is also started from that lowest slab, strained to fit, and relaxed and run in the same way as the search's. It ends 0.06 J/m² lower, so the work of separation, the film's bare levels and the dipole are that film's. The field that carries the film's band edges to the interface in the joined cell is still fitted with the search's own film. Band edges are those of the unstrained bulk crystals in HSE06, plus any spin–orbit shift, lined up by the atoms' potentials in each slab's middle, and followed to the interface along any field there.", "check_against_measurements": {"summary": "The valence offsets were compared with published measurements on 103 pairs, whatever face was measured, and the conduction offsets on 40, many of them derived from measured gaps. They were 0.91 and 0.93 eV off (root mean square). Half of the valence offsets were within 0.38 eV, but 19 missed by over 1 eV, and the worst by 3.9 eV. Sorted afterwards, those with a face that is said to be made neutral by a partly filled plane, or with a warning of a field, did no better than predicting no change, and those with a gap of over 6 eV were about 1.2 eV off. The work and the dipole are unchecked. About a fifth of the library was added after this comparison: most of its magnets, ordered alloys and semimetals, every crystal of over 24 atoms, and those with Pr, Nd or a noble gas.", "properties": {"valence offset": {"bar": "missed, with a mean error in a change of 0.92 eV, against a bar of 0.35 and 1.76 for predicting no change", "least_change_taken_as_resolved": "0.95 eV"}, "conduction offset": {"bar": "missed, with a mean error in a change of 0.70 eV, against a bar of 0.35 and 1.42 for predicting no change", "least_change_taken_as_resolved": "0.95 eV"}}}, "known_limit": "Our DFT code often warns that a k-mesh, which is shifted off Γ, lacks the crystal's symmetry. For 107 bulk crystals with that warning, the HSE06 gaps were within 0.1 eV of VASP's. Its effect on the slabs is untested.", "warnings": ["ScAl₃N₄ is a small ordered cell, which stands for a crystal whose mixed atoms are usually disordered. Its gap and band edges may differ from a random one's by a few tenths of an eV.", "Nothing tests how far the two crystals would react in time, or whether this interface could be grown. Other faces, endings or oxygen contents can give very different values."], "caution": "Some of these results are doubtful; see the notes after them.", "substrate": {"formula": "ScAl3N4", "space_group": "Cm", "lattice_lengths_A": [11.554, 3.202, 5.592], "face": "(010)", "cells_in_the_ending": 1, "outer_planes_before_relaxing": "ScAl₃N₄, ScAl₃N₄ at 1.6 Å", "on_the_relaxed_bare_face": "each element's outermost atom lies at a depth of 0.0 Å for Sc, 0.1 Å for N and 0.4 Å for Al", "hse06_gap_eV": 5.04, "r2scan_rvv10_gap_without_spin_orbit_coupling_eV": 4.23, "spin_orbit_coupling_included": false, "bare_ionisation_energy_eV": 6.02, "bare_electron_affinity_eV": 0.98}, "film": {"formula": "ScAl3C3", "space_group": "P6_3/mmc", "lattice_lengths_A": [3.342, 3.342, 16.691], "face": "(0001)", "cells_in_the_ending": 2, "outer_planes_before_relaxing": "Sc, C₂ at 1.5 Å, Al₂ at 2.2 Å", "on_the_relaxed_bare_face": "each element's outermost atom lies at a depth of 0.0 Å for Sc, 1.1 Å for C and 1.9 Å for Al", "note": "The lattice lengths are the unstrained crystal's, and the bare levels the strained film's.", "hse06_gap_eV": 0.73, "r2scan_rvv10_gap_without_spin_orbit_coupling_eV": 0.26, "spin_orbit_coupling_included": false, "bare_ionisation_energy_eV": 2.36, "bare_electron_affinity_eV": 1.63}, "fit": "6 cells of ScAl₃C₃(0001) on 1 of ScAl₃N₄(010), with [01-10] along [001], in 56.5 Å² and 222 atoms; the film is strained by +0.8% and −3.4% in the plane and +0.7% along its normal", "values": {"valence_offset_eV": 2.76, "conduction_offset_eV": -1.55, "work_of_separation_J_per_m2": 2.14, "shortest_distance_across_A": 1.97, "interface_dipole_eV": -0.91, "alignment": "straddling (type I), with the lower conduction edge in ScAl₃C₃ and the higher valence edge in ScAl₃C₃"}, "standard_errors": {}, "definitions": {"valence_offset_eV": "The film's valence edge less the substrate's.", "conduction_offset_eV": "The film's conduction edge less the substrate's.", "work_of_separation_J_per_m2": "The energy to part the interface into two relaxed slabs, with the film still strained.", "shortest_distance_across_A": "The shortest distance between an atom of the substrate and one of the film.", "interface_dipole_eV": "How far joining raises the film's levels against the substrate's, from where a common vacuum level puts them."}, "search": ["the learned potential PET-MAD, with D3's dispersion, relaxed 32 placings, and has a work of separation of 2.42 J/m² for this one, against its own bare slabs", "ScAl₃N₄ ends, before relaxing and in one cell of its face, in ScAl₃N₄, ScAl₃N₄ at 1.6 Å", "ScAl₃C₃(0001) is made neutral by a partly filled outer plane, and ends, before relaxing and in 2 cells of its face, in Sc, C₂ at 1.5 Å, Al₂ at 2.2 Å", "ScAl₃N₄'s indices are on its ordered cell's axes, and its (010) is the (11-20) face of its parent wurtzite"], "other_endings": [], "bonding": "shortest distance across 1.97 Å (C–Al, the film's atom first); contacts within 1.17 times their covalent radii and 0.7 Å of both atoms' shortest: C–Al 3.5 per nm² at 1.97–2.19 Å, Sc–N 7.1 per nm² at 2.10–2.59 Å, C–Sc 5.3 per nm² at 2.39–2.68 Å, Al–Al 1.8 per nm² at 2.59 Å, Al–Sc 1.8 per nm² at 3.06 Å", "structure": {"cell_A": [[5.592, 0.0, 0.0], [0.0, 10.111, 0.0], [0.0, 0.0, 57.6]], "symbols": "Sc Al Al Al N N N N Sc Al Al Al N N N N Sc Al Al Al N N N N Sc Al Al Al N N N N Sc Al Al Al N N N N Sc Al Al Al N N N N Sc Al Al Al N N N N Sc Al Al Al N N N N Sc Al Al Al N N N N Sc Al Al Al N N N N Sc Al Al Al N N N N Sc Al Al Al N N N N Sc C C Al Al Al C Al C Al Al C C Sc Sc C C Al Al Al C Al C Al Al C C Sc Sc C C Al Al Al C Al C Al Al C C Sc Sc C C Al Al Al C Al C Al Al C C Sc Sc C C Al Al Al C Al C Al Al C C Sc Sc C C Al Al Al C Al C Al Al C C Sc Sc C C Al Al Al C Al C Al Al C C Sc Sc C C Al Al Al C Al C Al Al C C Sc Sc C C Al Al Al C Al C Al Al C C Sc", "substrate_atoms": 96, "positions_from_the_learned_potential_A": [[2.72, 4.99, 6.88], [4.48, 2.71, 7.46], [3.01, 0.13, 7.33], [4.41, 7.66, 7.37], [4.64, 4.47, 7.17], [2.86, 1.93, 7.25], [4.55, 9.41, 6.96], [2.78, 6.93, 7.24], [0.03, 10.06, 8.56], [1.87, 7.6, 8.7], [5.57, 5.1, 8.66], [1.83, 2.55, 8.7], [2.0, 9.51, 8.7], [0.0, 7.06, 8.71], [1.73, 4.41, 8.58], [0.01, 2.03, 8.75], [2.77, 5.04, 10.24], [4.69, 2.62, 10.34], [2.84, 0.04, 10.3], [4.64, 7.6, 10.33], [4.78, 4.52, 10.3], [2.82, 2.01, 10.31], [4.58, 9.48, 10.24], [2.78, 7.12, 10.32], [0.0, 10.11, 11.89], [1.91, 7.68, 11.89], [0.04, 5.11, 11.89], [1.86, 2.54, 11.89], [2.0, 9.58, 11.89], [0.04, 7.07, 11.89], [1.76, 4.41, 11.89], [0.0, 2.08, 11.89], [2.8, 5.05, 13.49], [4.7, 2.63, 13.49], [2.83, 0.05, 13.49], [4.66, 7.6, 13.49], [4.79, 4.53, 13.49], [2.84, 2.01, 13.49], [4.55, 9.47, 13.49], [2.8, 7.13, 13.49], [0.0, 10.11, 15.09], [1.91, 7.68, 15.09], [0.04, 5.11, 15.09], [1.86, 2.54, 15.09], [2.0, 9.58, 15.09], [0.04, 7.07, 15.09], [1.76, 4.41, 15.09], [0.0, 2.08, 15.09], [2.8, 5.05, 16.69], [4.7, 2.63, 16.69], [2.83, 0.05, 16.69], [4.66, 7.6, 16.69], [4.79, 4.53, 16.69], [2.84, 2.01, 16.69], [4.55, 9.47, 16.69], [2.8, 7.13, 16.69], [0.0, 10.11, 18.29], [1.91, 7.68, 18.29], [0.04, 5.11, 18.29], [1.86, 2.54, 18.29], [2.0, 9.58, 18.29], [0.04, 7.07, 18.29], [1.76, 4.41, 18.29], [0.0, 2.08, 18.29], [2.8, 5.03, 19.89], [4.71, 2.59, 19.88], [2.84, 0.06, 19.89], [4.64, 7.64, 19.85], [4.78, 4.5, 19.86], [2.83, 2.02, 19.9], [4.58, 9.51, 19.96], [2.8, 7.11, 19.86], [5.59, 10.06, 21.66], [1.86, 7.65, 21.37], [0.0, 5.14, 21.4], [1.86, 2.52, 21.5], [2.02, 9.56, 21.51], [5.57, 7.11, 21.46], [1.71, 4.42, 21.51], [0.03, 2.02, 21.48], [2.72, 4.82, 23.15], [4.71, 2.58, 23.01], [2.87, 0.16, 23.08], [4.46, 7.67, 23.06], [4.74, 4.51, 22.97], [2.88, 2.06, 23.05], [4.57, 9.52, 23.41], [2.67, 7.02, 23.03], [0.14, 0.3, 25.39], [1.38, 7.93, 24.02], [0.15, 5.32, 24.25], [0.38, 3.32, 25.97], [1.88, 9.61, 24.53], [5.49, 7.04, 24.47], [1.57, 4.38, 24.89], [5.13, 2.17, 24.77], [0.16, 7.15, 50.72], [1.19, 8.83, 49.72], [4.19, 7.14, 49.34], [2.28, 0.4, 49.03], [4.95, 8.83, 48.77], [1.32, 8.83, 46.81], [2.19, 0.4, 46.89], [4.1, 7.14, 46.93], [5.01, 8.83, 46.79], [2.21, 0.4, 44.82], [5.01, 8.83, 44.82], [1.29, 8.83, 44.1], [4.09, 7.14, 44.1], [0.34, 7.14, 42.64], [3.14, 8.83, 42.64], [2.19, 0.4, 41.17], [4.98, 8.83, 41.17], [1.27, 8.83, 40.45], [4.07, 7.14, 40.45], [2.17, 0.4, 38.44], [1.28, 8.83, 38.44], [4.97, 8.83, 38.44], [4.08, 7.14, 38.44], [1.27, 8.83, 36.42], [4.07, 7.14, 36.42], [2.19, 0.4, 35.7], [4.98, 8.83, 35.7], [0.34, 7.14, 34.24], [3.14, 8.83, 34.24], [1.3, 8.83, 32.77], [4.09, 7.14, 32.77], [2.21, 0.4, 32.05], [5.01, 8.83, 32.05], [1.31, 8.86, 29.89], [2.22, 0.44, 30.03], [4.07, 7.14, 29.88], [4.99, 8.83, 30.02], [2.2, 0.52, 27.98], [5.05, 8.8, 27.95], [1.35, 8.92, 27.5], [3.97, 7.14, 27.42], [3.06, 8.86, 26.11], [0.16, 0.4, 50.72], [1.19, 2.09, 49.72], [4.19, 0.4, 49.34], [2.28, 3.77, 49.03], [4.95, 2.09, 48.77], [1.32, 2.09, 46.81], [2.19, 3.77, 46.89], [4.1, 0.4, 46.93], [5.01, 2.09, 46.79], [2.21, 3.77, 44.82], [5.01, 2.09, 44.82], [1.29, 2.09, 44.1], [4.09, 0.4, 44.1], [0.34, 0.4, 42.64], [3.14, 2.09, 42.64], [2.19, 3.77, 41.17], [4.98, 2.09, 41.17], [1.27, 2.09, 40.45], [4.07, 0.4, 40.45], [2.17, 3.77, 38.44], [1.28, 2.09, 38.44], [4.97, 2.09, 38.44], [4.07, 0.4, 38.44], [1.27, 2.09, 36.42], [4.07, 0.4, 36.42], [2.19, 3.77, 35.7], [4.98, 2.09, 35.7], [0.34, 0.4, 34.24], [3.14, 2.09, 34.24], [1.3, 2.09, 32.77], [4.09, 0.4, 32.77], [2.21, 3.77, 32.05], [5.01, 2.09, 32.05], [1.31, 2.09, 30.15], [2.24, 3.73, 30.06], [4.11, 0.39, 30.11], [5.0, 2.08, 29.99], [2.27, 3.64, 28.08], [5.01, 2.0, 27.96], [1.31, 2.11, 27.21], [4.06, 0.4, 27.12], [3.17, 2.21, 25.53], [0.16, 3.77, 50.72], [1.19, 5.46, 49.72], [4.19, 3.77, 49.34], [2.28, 7.14, 49.03], [4.95, 5.46, 48.77], [1.32, 5.46, 46.81], [2.19, 7.14, 46.89], [4.1, 3.77, 46.93], [5.01, 5.46, 46.79], [2.21, 7.14, 44.82], [5.01, 5.46, 44.82], [1.29, 5.46, 44.1], [4.09, 3.77, 44.1], [0.34, 3.77, 42.64], [3.14, 5.46, 42.64], [2.19, 7.14, 41.17], [4.98, 5.46, 41.17], [1.27, 5.46, 40.45], [4.07, 3.77, 40.45], [2.17, 7.14, 38.44], [1.28, 5.46, 38.44], [4.97, 5.46, 38.44], [4.08, 3.77, 38.44], [1.27, 5.46, 36.42], [4.07, 3.77, 36.42], [2.19, 7.14, 35.7], [4.98, 5.46, 35.7], [0.34, 3.77, 34.24], [3.14, 5.46, 34.24], [1.3, 5.46, 32.77], [4.09, 3.77, 32.77], [2.21, 7.14, 32.05], [5.01, 5.46, 32.05], [1.32, 5.43, 29.85], [2.17, 7.16, 30.09], [4.13, 3.78, 30.14], [4.99, 5.45, 30.03], [2.08, 7.19, 28.09], [5.05, 5.48, 27.94], [1.4, 5.38, 27.7], [4.14, 3.78, 27.09], [2.89, 5.48, 26.22]], "relaxed_positions_A": [[2.72, 4.99, 6.88], [4.48, 2.71, 7.46], [3.01, 0.13, 7.33], [4.41, 7.66, 7.37], [4.64, 4.47, 7.17], [2.86, 1.93, 7.25], [4.55, 9.41, 6.96], [2.78, 6.93, 7.24], [0.03, 10.06, 8.56], [1.87, 7.6, 8.7], [5.57, 5.1, 8.66], [1.83, 2.55, 8.7], [2.0, 9.51, 8.7], [0.0, 7.06, 8.71], [1.73, 4.41, 8.58], [0.01, 2.03, 8.75], [2.77, 5.04, 10.24], [4.69, 2.62, 10.34], [2.84, 0.04, 10.3], [4.64, 7.6, 10.33], [4.78, 4.52, 10.3], [2.82, 2.01, 10.31], [4.58, 9.48, 10.24], [2.78, 7.12, 10.32], [0.0, 10.11, 11.89], [1.91, 7.68, 11.89], [0.04, 5.11, 11.89], [1.86, 2.54, 11.89], [2.0, 9.58, 11.89], [0.04, 7.07, 11.89], [1.76, 4.41, 11.89], [0.0, 2.08, 11.89], [2.8, 5.05, 13.49], [4.7, 2.63, 13.49], [2.83, 0.05, 13.49], [4.66, 7.6, 13.49], [4.79, 4.53, 13.49], [2.84, 2.01, 13.49], [4.55, 9.47, 13.49], [2.8, 7.13, 13.49], [0.0, 10.11, 15.09], [1.91, 7.68, 15.09], [0.04, 5.11, 15.09], [1.86, 2.54, 15.09], [2.0, 9.58, 15.09], [0.04, 7.07, 15.09], [1.76, 4.41, 15.09], [0.0, 2.08, 15.09], [2.8, 5.05, 16.69], [4.7, 2.63, 16.69], [2.83, 0.05, 16.69], [4.66, 7.6, 16.69], [4.79, 4.53, 16.69], [2.84, 2.01, 16.69], [4.55, 9.47, 16.69], [2.8, 7.13, 16.69], [0.0, 10.11, 18.29], [1.91, 7.68, 18.29], [0.04, 5.11, 18.29], [1.86, 2.54, 18.29], [2.0, 9.58, 18.29], [0.04, 7.07, 18.29], [1.76, 4.41, 18.29], [0.0, 2.08, 18.29], [2.79, 5.02, 19.91], [4.71, 2.59, 19.9], [2.83, 0.06, 19.9], [4.64, 7.64, 19.86], [4.78, 4.5, 19.86], [2.83, 2.02, 19.89], [4.57, 9.51, 19.94], [2.8, 7.1, 19.86], [5.58, 10.06, 21.65], [1.86, 7.64, 21.39], [-0.01, 5.14, 21.42], [1.86, 2.52, 21.51], [2.01, 9.55, 21.51], [5.56, 7.1, 21.45], [1.71, 4.42, 21.52], [0.03, 2.03, 21.48], [2.7, 4.79, 23.19], [4.72, 2.57, 23.04], [2.87, 0.15, 23.1], [4.44, 7.66, 23.06], [4.73, 4.5, 22.99], [2.89, 2.06, 23.05], [4.57, 9.51, 23.34], [2.65, 7.01, 23.05], [0.29, 0.34, 25.58], [1.38, 7.94, 24.06], [0.1, 5.31, 24.31], [0.41, 3.3, 25.99], [1.92, 9.6, 24.57], [5.47, 7.05, 24.46], [1.56, 4.41, 24.93], [5.18, 2.13, 24.79], [0.2, 7.15, 50.79], [1.22, 8.83, 49.8], [4.22, 7.14, 49.42], [2.31, 0.4, 49.1], [4.99, 8.83, 48.84], [1.35, 8.83, 46.88], [2.23, 0.4, 46.96], [4.13, 7.14, 47.01], [5.04, 8.83, 46.87], [2.25, 0.4, 44.89], [5.04, 8.83, 44.89], [1.33, 8.83, 44.17], [4.13, 7.14, 44.17], [0.38, 7.14, 42.71], [3.18, 8.83, 42.71], [2.22, 0.4, 41.25], [5.02, 8.83, 41.25], [1.31, 8.83, 40.53], [4.11, 7.14, 40.53], [2.21, 0.4, 38.51], [1.31, 8.83, 38.51], [5.0, 8.83, 38.51], [4.11, 7.14, 38.51], [1.31, 8.83, 36.49], [4.11, 7.14, 36.49], [2.22, 0.4, 35.77], [5.02, 8.83, 35.77], [0.38, 7.14, 34.31], [3.18, 8.83, 34.31], [1.33, 8.83, 32.85], [4.13, 7.14, 32.85], [2.25, 0.4, 32.13], [5.04, 8.83, 32.13], [1.34, 8.86, 30.05], [2.25, 0.44, 30.1], [4.11, 7.14, 30.01], [5.02, 8.83, 30.08], [2.23, 0.49, 28.06], [5.09, 8.79, 28.03], [1.37, 8.91, 27.49], [4.02, 7.15, 27.43], [3.13, 8.86, 26.16], [0.2, 0.4, 50.79], [1.22, 2.09, 49.8], [4.22, 0.4, 49.42], [2.31, 3.77, 49.1], [4.99, 2.09, 48.84], [1.35, 2.09, 46.88], [2.23, 3.77, 46.96], [4.13, 0.4, 47.01], [5.04, 2.09, 46.87], [2.25, 3.77, 44.89], [5.04, 2.09, 44.89], [1.33, 2.09, 44.17], [4.13, 0.4, 44.17], [0.38, 0.4, 42.71], [3.18, 2.09, 42.71], [2.22, 3.77, 41.25], [5.02, 2.09, 41.25], [1.31, 2.09, 40.53], [4.1, 0.4, 40.53], [2.21, 3.77, 38.51], [1.31, 2.09, 38.51], [5.0, 2.09, 38.51], [4.11, 0.4, 38.51], [1.31, 2.09, 36.49], [4.11, 0.4, 36.49], [2.22, 3.77, 35.77], [5.02, 2.09, 35.77], [0.38, 0.4, 34.31], [3.18, 2.09, 34.31], [1.33, 2.09, 32.85], [4.13, 0.4, 32.85], [2.25, 3.77, 32.13], [5.04, 2.09, 32.13], [1.34, 2.09, 30.26], [2.27, 3.73, 30.12], [4.14, 0.39, 30.2], [5.04, 2.08, 30.06], [2.29, 3.64, 28.13], [5.05, 2.02, 28.04], [1.35, 2.08, 27.23], [4.1, 0.41, 27.17], [3.25, 2.16, 25.61], [0.2, 3.77, 50.79], [1.22, 5.46, 49.8], [4.22, 3.77, 49.42], [2.31, 7.14, 49.1], [4.99, 5.46, 48.84], [1.35, 5.46, 46.88], [2.23, 7.14, 46.96], [4.13, 3.77, 47.01], [5.04, 5.46, 46.87], [2.25, 7.15, 44.89], [5.04, 5.46, 44.89], [1.33, 5.46, 44.17], [4.13, 3.77, 44.17], [0.38, 3.77, 42.71], [3.18, 5.46, 42.71], [2.22, 7.14, 41.25], [5.02, 5.46, 41.25], [1.31, 5.46, 40.53], [4.1, 3.77, 40.53], [2.21, 7.14, 38.51], [1.31, 5.46, 38.51], [5.0, 5.46, 38.51], [4.11, 3.77, 38.51], [1.31, 5.46, 36.49], [4.11, 3.77, 36.49], [2.22, 7.14, 35.77], [5.02, 5.46, 35.77], [0.38, 3.77, 34.31], [3.18, 5.46, 34.31], [1.33, 5.46, 32.85], [4.13, 3.77, 32.85], [2.25, 7.14, 32.13], [5.04, 5.46, 32.13], [1.36, 5.44, 29.9], [2.21, 7.16, 30.16], [4.16, 3.78, 30.24], [5.03, 5.45, 30.09], [2.15, 7.22, 28.17], [5.08, 5.49, 28.0], [1.43, 5.4, 27.77], [4.18, 3.78, 27.1], [2.89, 5.48, 26.27]], "largest_force_eV_per_A": 0.021}, "notes_on_the_results": {"warnings": ["Alone, the slab of ScAl₃C₃ has states deep in its gap, as a face that isn't fully reconstructed does. Its bare levels, the dipole and the work may therefore be far from a real surface's, and so may the line-up where the crystals hardly bond.", "The joined cell has rearranged, moving an atom of Al in ScAl₃N₄ by 2.1 Å, and another search could end elsewhere.", "Alone, the slab of ScAl₃C₃ has rearranged, moving an atom of Sc by 3.1 Å. Its bare levels are that slab's, and the work is measured against it.", "The joined cell is the search's own, and wasn't started again from the lower bare film, so it may not be the lowest. A lower one would have a higher work, and could have another line-up and dipole.", "The comparison with measurements had each search's own bare slabs and joined cell, so it doesn't test a work that is found this way."]}, "run_times": ["structure search with the learned potential PET-MAD and D3 (222 atoms): 704 s on 16 vCPUs (AMD EPYC).", "r²SCAN+rVV10 potentials and edges of a bulk crystal in our DFT code, 2 runs (8 to 14 atoms): 4 to 11 s each on 16 vCPUs (AMD EPYC, Intel Xeon).", "HSE06 band edges of a bulk crystal in our DFT code, 2 runs (8 to 14 atoms): 7 to 8 s each on 16 vCPUs (AMD EPYC).", "r²SCAN+rVV10 relaxation of a slab in our DFT code, 3 runs (126 to 222 atoms): 593 to 4,038 s each on 16 vCPUs (AMD EPYC).", "r²SCAN+rVV10 single point of a slab in our DFT code, 2 runs (126 to 222 atoms): 160 to 440 s each on 16 vCPUs (AMD EPYC).", "r²SCAN+rVV10 relaxation of a slab in our DFT code (96 atoms): 75 s on 16 vCPUs (Intel Xeon).", "r²SCAN+rVV10 single point of a slab in our DFT code (96 atoms): 20 s on 16 vCPUs (AMD EPYC).", "r²SCAN+rVV10 relaxation of the film that starts from the table's slab in our DFT code (126 atoms): 977 s on 16 vCPUs (Intel Xeon).", "r²SCAN+rVV10 single point of the film that starts from the table's slab in our DFT code (126 atoms): 430 s on 16 vCPUs (Intel Xeon).", "HSE06 band edges of ScAl₃N₄, at listed points and over the zone, in our DFT code (8 atoms): 13 s on 16 vCPUs (AMD EPYC).", "HSE06 band edges of ScAl₃C₃, at listed points and over the zone, in our DFT code (14 atoms): 14 s on 16 vCPUs (AMD EPYC)."]}